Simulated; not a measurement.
{"material": "Pbcn CaNb₂O₆(110) on P4/nmm CaHCl(001)", "family": "junctions of semiconductors and insulators", "design": {"substrate": "CaHCl", "film": "CaNb2O6", "fit": 1}, "method": "One abrupt interface between two stoichiometric slabs in vacuum, at 0 K, with the film strained to the substrate. Indices are on the axes of each space group's standard setting. Each crystal was relaxed beforehand in r²SCAN+rVV10 in VASP. The learned potential PET-MAD ranked its faces and endings, and with D3 chose the arrangement, and but for magnetic metals and some other magnets set the film's thinning and inner displacements and each slab's far face, which DFT holds as they are. r²SCAN+rVV10 in our DFT code (PAW, 480 eV, dipole correction) relaxed up to 6 Å on each side of the interface, and the same atoms of each slab alone, for up to three pairs of endings. The values are those of the pair with the highest work of separation less the cost of its two cuts, which is the potential's less what the bare slabs gain in DFT. Band edges are those of the unstrained bulk crystals in HSE06, plus any spin–orbit shift from r²SCAN in VASP, lined up by the atoms' potentials in each slab's middle, and followed to the interface along any field there.", "check_against_measurements": {"summary": "The valence offsets were compared with published measurements on 103 pairs, whatever face was measured, and the conduction offsets on 40, many of them derived from measured gaps. They were 0.91 and 0.93 eV off (root mean square). Half of the valence offsets were within 0.38 eV, but 19 missed by over 1 eV, and the worst by 3.9 eV. Sorted afterwards, those with a face that is said to be made neutral by a partly filled plane, or with a warning of a field, did no better than predicting no change, and those with a gap of over 6 eV were about 1.2 eV off. The work and the dipole are unchecked. About a fifth of the library was added after this comparison: most of its magnets, ordered alloys and semimetals, every crystal of over 24 atoms, and those with Pr, Nd or a noble gas.", "properties": {"valence offset": {"bar": "missed, with a mean error in a change of 0.92 eV, against a bar of 0.35 and 1.76 for predicting no change", "least_change_taken_as_resolved": "0.95 eV"}, "conduction offset": {"bar": "missed, with a mean error in a change of 0.70 eV, against a bar of 0.35 and 1.42 for predicting no change", "least_change_taken_as_resolved": "0.95 eV"}}}, "warnings": ["Only those faces of CaNb₂O₆ that have small cells were tried, so it may have one of lower energy.", "Nothing tests how far the two crystals would react in time, or whether this interface could be grown. Other faces, endings or oxygen contents can give very different values."], "caution": "Some of these results are doubtful; see the notes after them.", "substrate": {"formula": "CaHCl", "space_group": "P4/nmm", "lattice_lengths_A": [3.808, 3.808, 6.808], "face": "(001)", "cells_in_the_ending": 1, "outer_planes_before_relaxing": "Cl, Ca at 1.1 Å, H₂ at 2.4 Å", "on_the_relaxed_bare_face": "each element's outermost atom lies at a depth of 0.0 Å for Cl, 1.1 Å for Ca and 2.5 Å for H", "hse06_gap_eV": 4.92, "r2scan_rvv10_gap_without_spin_orbit_coupling_eV": 4.17, "spin_orbit_coupling_included": false, "bare_ionisation_energy_eV": 7.12, "bare_electron_affinity_eV": 2.2}, "film": {"formula": "CaNb2O6", "space_group": "Pbcn", "lattice_lengths_A": [14.981, 5.737, 5.206], "face": "(110)", "cells_in_the_ending": 1, "outer_planes_before_relaxing": "O₂, Nb₂O₂ at 0.7 Å, Ca₂O₂ at 1.1 Å, O₂ at 1.8 Å (the cut goes through a plane of O₄, and leaves it partly filled, with O₂)", "on_the_relaxed_bare_face": "each element's outermost atom lies at a depth of 0.0 Å for O, 1.0 Å for Nb and 1.3 Å for Ca", "note": "The lattice lengths are the unstrained crystal's, and the bare levels the strained film's.", "hse06_gap_eV": 5.28, "r2scan_rvv10_gap_without_spin_orbit_coupling_eV": 4.18, "spin_orbit_coupling_included": true, "bare_ionisation_energy_eV": 8.59, "bare_electron_affinity_eV": 3.3}, "fit": "1 cell of CaNb₂O₆(110) on 6 of CaHCl(001), with [001] along [110], in 87.0 Å² and 252 atoms; the film is strained by +3.4% and +0.7% in the plane and −1.5% along its normal", "values": {"valence_offset_eV": -1.42, "conduction_offset_eV": -1.06, "work_of_separation_J_per_m2": 0.5, "shortest_distance_across_A": 2.37, "interface_dipole_eV": 0.05, "alignment": "staggered (type II), with the lower conduction edge in CaNb₂O₆ and the higher valence edge in CaHCl"}, "standard_errors": {}, "definitions": {"valence_offset_eV": "The film's valence edge less the substrate's.", "conduction_offset_eV": "The film's conduction edge less the substrate's.", "work_of_separation_J_per_m2": "The energy to part the interface into two relaxed slabs, with the film still strained.", "shortest_distance_across_A": "The shortest distance between an atom of the substrate and one of the film.", "interface_dipole_eV": "How far joining raises the film's levels against the substrate's, from where a common vacuum level puts them."}, "search": ["the learned potential PET-MAD, with D3's dispersion, relaxed 32 placings, and has a work of separation of 0.64 J/m² for this one", "CaHCl ends, before relaxing and in one cell of its face, in Cl, Ca at 1.1 Å, H₂ at 2.4 Å", "CaNb₂O₆ ends, before relaxing and in one cell of its face, in O₂, Nb₂O₂ at 0.7 Å, Ca₂O₂ at 1.1 Å, O₂ at 1.8 Å (the cut goes through a plane of O₄, and leaves it partly filled, with O₂)"], "other_endings": [], "bonding": "shortest distance across 2.37 Å (O–Ca, the film's atom first); contacts within 1.17 times their covalent radii and 0.7 Å of both atoms' shortest: O–Ca 2.3 per nm² at 2.37–2.38 Å, Nb–Cl 2.3 per nm² at 2.84–2.85 Å, Ca–Cl 2.3 per nm² at 3.05–3.06 Å", "structure": {"cell_A": [[3.808, 3.808, 0.0], [-11.423, 11.423, 0.0], [0.0, 0.0, 56.0]], "symbols": "Cl Ca H H Ca Cl Cl Ca H H Ca Cl Cl Ca H H Ca Cl Cl Ca H H Ca Cl Cl Ca H H Ca Cl Cl Ca H H Ca Cl Cl Ca H H Ca Cl Cl Ca H H Ca Cl Cl Ca H H Ca Cl Cl Ca H H Ca Cl Cl Ca H H Ca Cl Cl Ca H H Ca Cl Cl Ca H H Ca Cl Cl Ca H H Ca Cl Cl Ca H H Ca Cl Cl Ca H H Ca Cl Cl Ca H H Ca Cl Cl Ca H H Ca Cl O O O O Nb Nb O O Ca Ca O O O O O O Nb Nb Nb Nb O O O O O O Ca Ca O O Nb Nb O O O O O O O O Nb Nb O O Ca Ca O O O O O O Nb Nb Nb Nb O O O O O O Ca Ca O O Nb Nb O O O O O O O O Nb Nb O O Ca Ca O O O O O O Nb Nb Nb Nb O O O O O O Ca Ca O O Nb Nb O O O O O O O O Nb Nb O O Ca Ca O O O O O O Nb Nb Nb Nb O O O O O O Ca Ca O O Nb Nb O O O O", "substrate_atoms": 108, "positions_from_the_learned_potential_A": [[-5.71, 7.62, 7.57], [-7.61, 9.52, 8.72], [-7.62, 7.62, 10.02], [-5.71, 9.52, 10.02], [-5.71, 7.62, 11.34], [-7.62, 9.52, 12.4], [-5.71, 7.62, 14.44], [-7.62, 9.52, 15.5], [-7.62, 7.62, 16.82], [-5.71, 9.52, 16.82], [-5.71, 7.62, 18.14], [-7.62, 9.52, 19.2], [-5.71, 7.62, 21.25], [-7.63, 9.48, 22.35], [-3.83, 11.44, 23.67], [-5.73, 9.53, 23.68], [-5.68, 7.69, 25.06], [-7.82, 9.48, 26.11], [-5.71, 11.43, 7.57], [-7.61, 13.33, 8.72], [-7.62, 11.42, 10.02], [-9.52, 9.52, 10.02], [-5.71, 11.43, 11.34], [-7.62, 13.33, 12.4], [-5.71, 11.42, 14.44], [-7.62, 13.33, 15.5], [-7.62, 11.42, 16.82], [-9.52, 9.52, 16.82], [-5.71, 11.42, 18.14], [-7.62, 13.33, 19.2], [-5.71, 11.42, 21.25], [-7.68, 13.26, 22.36], [-7.67, 11.32, 23.62], [-5.79, 13.22, 23.63], [-5.77, 11.34, 25.08], [-7.84, 13.05, 25.86], [-1.9, 3.81, 7.57], [-3.81, 5.71, 8.72], [-3.81, 3.81, 10.02], [-1.91, 5.71, 10.02], [-1.91, 3.81, 11.34], [-3.81, 5.71, 12.4], [-1.9, 3.81, 14.44], [-3.81, 5.71, 15.5], [-3.81, 3.81, 16.82], [-1.9, 5.71, 16.82], [-1.9, 3.81, 18.14], [-3.81, 5.71, 19.2], [-1.9, 3.81, 21.25], [-3.74, 5.78, 22.35], [-3.7, 3.88, 23.62], [-1.8, 5.76, 23.61], [-1.83, 3.87, 25.06], [-3.54, 5.93, 25.85], [-1.9, 7.62, 7.57], [-3.81, 9.52, 8.72], [-3.81, 7.62, 10.02], [-5.71, 5.71, 10.02], [-1.91, 7.62, 11.34], [-3.81, 9.52, 12.4], [-1.9, 7.62, 14.44], [-3.81, 9.52, 15.5], [-3.81, 7.62, 16.82], [-5.71, 5.71, 16.82], [-1.9, 7.62, 18.14], [-3.81, 9.52, 19.2], [-1.9, 7.62, 21.25], [-3.8, 9.56, 22.37], [-3.74, 7.7, 23.6], [-5.64, 5.8, 23.61], [-1.76, 7.73, 24.85], [-3.69, 9.57, 25.97], [-9.52, 11.43, 7.57], [0.0, 1.91, 8.72], [-0.0, 0.0, 10.02], [1.9, 1.91, 10.02], [-9.52, 11.43, 11.34], [0.0, 1.9, 12.4], [-9.52, 11.42, 14.44], [0.0, 1.9, 15.5], [0.0, 0.0, 16.82], [1.9, 1.9, 16.82], [-9.52, 11.42, 18.14], [0.0, 1.9, 19.2], [-9.52, 11.42, 21.25], [-0.04, 1.9, 22.37], [3.72, 3.73, 23.62], [1.82, 1.84, 23.61], [-9.64, 11.28, 24.86], [-0.05, 1.79, 25.97], [1.91, 3.81, 7.57], [0.0, 5.71, 8.72], [-0.0, 3.81, 10.02], [-1.91, 1.91, 10.02], [1.9, 3.81, 11.34], [0.0, 5.71, 12.4], [1.9, 3.81, 14.44], [0.0, 5.71, 15.5], [0.0, 3.81, 16.82], [-1.9, 1.9, 16.82], [1.9, 3.81, 18.14], [0.0, 5.71, 19.2], [1.9, 3.81, 21.25], [0.04, 5.73, 22.35], [-0.01, 3.83, 23.68], [-1.92, 1.93, 23.67], [1.83, 3.78, 25.06], [0.04, 5.91, 26.1], [-5.67, 11.71, 48.43], [-2.18, 3.79, 48.43], [-8.09, 13.02, 47.57], [-3.47, 6.21, 47.57], [-6.23, 13.04, 47.39], [-3.5, 4.35, 47.38], [1.97, 4.28, 47.49], [-6.16, 7.57, 47.49], [-0.3, 4.19, 47.13], [-6.08, 9.83, 47.13], [-8.36, 10.18, 46.89], [-0.64, 6.47, 46.88], [-1.85, 8.64, 46.39], [-10.52, 11.39, 46.39], [-2.47, 4.63, 45.82], [-6.51, 12.0, 45.83], [2.83, 4.25, 45.96], [-6.14, 6.71, 45.96], [-2.41, 6.8, 45.84], [-8.69, 11.95, 45.84], [-0.59, 2.34, 45.73], [-4.22, 10.13, 45.73], [2.33, 2.34, 45.23], [-4.22, 7.21, 45.23], [-6.39, 8.53, 44.97], [1.01, 4.5, 44.96], [0.77, 6.79, 44.26], [-8.68, 8.77, 44.27], [-1.59, 6.61, 44.24], [-8.5, 11.13, 44.24], [-4.79, 9.08, 43.98], [0.46, 2.9, 43.98], [-2.76, 9.53, 43.78], [0.01, 0.87, 43.77], [-5.51, 10.54, 43.22], [-0.99, 3.62, 43.22], [-6.85, 13.31, 43.12], [-3.78, 4.97, 43.11], [1.79, 2.93, 42.57], [-4.84, 7.76, 42.57], [-7.56, 14.77, 42.38], [-5.25, 5.67, 42.38], [0.61, 5.86, 42.2], [-7.73, 8.93, 42.2], [-1.76, 5.61, 41.99], [-7.49, 11.31, 41.98], [-9.81, 11.58, 41.42], [-2.06, 7.92, 41.42], [-3.38, 10.08, 41.05], [-0.53, 1.47, 41.05], [-4.17, 6.21, 40.69], [-8.09, 13.68, 40.69], [1.46, 5.79, 40.63], [-7.68, 8.09, 40.63], [-3.91, 8.12, 40.44], [1.42, 2.01, 40.44], [-2.09, 3.9, 40.38], [-5.78, 11.66, 40.38], [0.92, 3.84, 40.03], [-5.73, 8.63, 40.02], [-7.88, 9.95, 39.65], [-0.39, 6.0, 39.64], [-4.5, 4.5, 39.07], [-10.19, 10.22, 39.08], [-3.06, 8.06, 38.87], [-9.96, 12.6, 38.86], [-6.32, 10.56, 38.69], [-1.01, 4.44, 38.69], [-4.24, 10.97, 38.5], [-1.43, 2.35, 38.5], [-7.01, 12.02, 37.92], [-2.47, 5.12, 37.93], [3.09, 3.36, 37.87], [-5.25, 6.45, 37.86], [0.33, 4.4, 37.3], [-6.3, 9.22, 37.29], [2.4, 4.81, 37.11], [-6.71, 7.13, 37.1], [-0.85, 7.32, 36.92], [-9.19, 10.39, 36.93], [-3.22, 7.07, 36.72], [-8.95, 12.77, 36.71], [0.15, 1.62, 36.14], [-3.52, 9.38, 36.15], [-4.84, 11.54, 35.77], [-2.0, 2.93, 35.78], [-5.63, 7.67, 35.41], [1.87, 3.71, 35.42], [-0.0, 7.25, 35.35], [-9.14, 9.55, 35.35], [-5.37, 9.58, 35.17], [-0.04, 3.47, 35.17], [-3.55, 5.36, 35.11], [-7.24, 13.12, 35.1], [-0.54, 5.3, 34.75], [-7.19, 10.09, 34.74], [-9.34, 11.41, 34.38], [-1.85, 7.46, 34.37], [-5.96, 5.97, 33.8], [-0.23, 0.26, 33.81], [-4.53, 9.52, 33.6], [0.0, 2.63, 33.59], [-7.78, 12.03, 33.41], [-2.47, 5.9, 33.42], [-5.7, 12.43, 33.22], [-2.89, 3.81, 33.22], [-8.45, 13.49, 32.65], [-3.94, 6.56, 32.66], [1.58, 4.84, 32.54], [-6.73, 7.96, 32.54], [-1.16, 5.82, 31.97], [-7.71, 10.71, 31.97], [0.83, 6.3, 31.84], [-8.19, 8.72, 31.83], [-2.34, 8.68, 31.68], [-10.56, 11.87, 31.68], [-4.68, 8.56, 31.52], [0.97, 2.8, 31.51], [-1.35, 3.02, 30.8], [-4.9, 10.89, 30.8], [-6.13, 13.08, 30.57], [-3.54, 4.25, 30.57], [-7.08, 9.24, 30.0], [0.3, 5.2, 30.0], [-1.58, 8.41, 30.06], [-10.3, 11.13, 30.06], [-6.65, 11.09, 29.82], [-1.55, 4.76, 29.82], [-5.34, 6.81, 30.03], [2.73, 3.45, 30.03], [-2.22, 6.6, 29.4], [-8.48, 11.77, 29.4], [0.79, 1.58, 29.17], [-3.47, 8.75, 29.17], [-3.61, 11.07, 28.72], [-1.53, 1.72, 28.72], [-5.86, 11.14, 28.22], [-1.61, 3.98, 28.22], [-8.92, 13.79, 28.52], [-4.25, 7.04, 28.52], [-7.05, 14.05, 28.33], [-4.5, 5.17, 28.34], [1.86, 3.64, 27.39], [-5.53, 7.67, 27.39]], "relaxed_positions_A": [[-5.71, 7.62, 7.57], [-7.61, 9.52, 8.72], [-7.62, 7.62, 10.02], [-5.71, 9.52, 10.02], [-5.71, 7.62, 11.34], [-7.62, 9.52, 12.4], [-5.71, 7.62, 14.44], [-7.62, 9.52, 15.5], [-7.62, 7.62, 16.82], [-5.71, 9.52, 16.82], [-5.71, 7.62, 18.14], [-7.62, 9.52, 19.2], [-5.71, 7.62, 21.25], [-7.63, 9.48, 22.3], [-3.83, 11.43, 23.65], [-5.73, 9.53, 23.67], [-5.68, 7.69, 25.01], [-7.83, 9.46, 26.14], [-5.71, 11.43, 7.57], [-7.61, 13.33, 8.72], [-7.62, 11.42, 10.02], [-9.52, 9.52, 10.02], [-5.71, 11.43, 11.34], [-7.62, 13.33, 12.4], [-5.71, 11.42, 14.44], [-7.62, 13.33, 15.5], [-7.62, 11.42, 16.82], [-9.52, 9.52, 16.82], [-5.71, 11.42, 18.14], [-7.62, 13.33, 19.2], [-5.71, 11.42, 21.25], [-7.67, 13.27, 22.29], [-7.67, 11.33, 23.61], [-5.8, 13.22, 23.62], [-5.77, 11.35, 25.01], [-7.88, 13.0, 25.94], [-1.9, 3.81, 7.57], [-3.81, 5.71, 8.72], [-3.81, 3.81, 10.02], [-1.91, 5.71, 10.02], [-1.91, 3.81, 11.34], [-3.81, 5.71, 12.4], [-1.9, 3.81, 14.44], [-3.81, 5.71, 15.5], [-3.81, 3.81, 16.82], [-1.9, 5.71, 16.82], [-1.9, 3.81, 18.14], [-3.81, 5.71, 19.2], [-1.9, 3.81, 21.25], [-3.76, 5.77, 22.29], [-3.7, 3.9, 23.62], [-1.81, 5.76, 23.6], [-1.83, 3.87, 25.0], [-3.48, 5.98, 25.93], [-1.9, 7.62, 7.57], [-3.81, 9.52, 8.72], [-3.81, 7.62, 10.02], [-5.71, 5.71, 10.02], [-1.91, 7.62, 11.34], [-3.81, 9.52, 12.4], [-1.9, 7.62, 14.44], [-3.81, 9.52, 15.5], [-3.81, 7.62, 16.82], [-5.71, 5.71, 16.82], [-1.9, 7.62, 18.14], [-3.81, 9.52, 19.2], [-1.9, 7.62, 21.25], [-3.8, 9.56, 22.32], [-3.75, 7.7, 23.6], [-5.63, 5.8, 23.61], [-1.77, 7.73, 24.81], [-3.68, 9.59, 26.01], [-9.52, 11.43, 7.57], [0.0, 1.91, 8.72], [-0.0, 0.0, 10.02], [1.9, 1.91, 10.02], [-9.52, 11.43, 11.34], [0.0, 1.9, 12.4], [-9.52, 11.42, 14.44], [0.0, 1.9, 15.5], [0.0, 0.0, 16.82], [1.9, 1.9, 16.82], [-9.52, 11.42, 18.14], [0.0, 1.9, 19.2], [-9.52, 11.42, 21.25], [-0.04, 1.9, 22.32], [3.72, 3.72, 23.62], [1.82, 1.85, 23.6], [-9.63, 11.29, 24.82], [-0.07, 1.79, 26.01], [1.91, 3.81, 7.57], [0.0, 5.71, 8.72], [-0.0, 3.81, 10.02], [-1.91, 1.91, 10.02], [1.9, 3.81, 11.34], [0.0, 5.71, 12.4], [1.9, 3.81, 14.44], [0.0, 5.71, 15.5], [0.0, 3.81, 16.82], [-1.9, 1.9, 16.82], [1.9, 3.81, 18.14], [0.0, 5.71, 19.2], [1.9, 3.81, 21.25], [0.04, 5.73, 22.3], [-0.01, 3.83, 23.66], [-1.91, 1.92, 23.65], [1.83, 3.78, 25.01], [0.06, 5.93, 26.14], [-5.67, 11.7, 48.43], [-2.17, 3.78, 48.42], [-8.09, 13.01, 47.56], [-3.47, 6.2, 47.56], [-6.23, 13.03, 47.38], [-3.5, 4.34, 47.37], [1.97, 4.27, 47.48], [-6.16, 7.56, 47.48], [-0.29, 4.18, 47.12], [-6.07, 9.83, 47.12], [-8.36, 10.17, 46.88], [-0.63, 6.47, 46.88], [-1.85, 8.63, 46.38], [-10.52, 11.39, 46.38], [-2.46, 4.62, 45.82], [-6.51, 12.0, 45.82], [2.83, 4.25, 45.95], [-6.14, 6.7, 45.95], [-2.41, 6.79, 45.84], [-8.68, 11.94, 45.84], [-0.59, 2.33, 45.72], [-4.22, 10.13, 45.72], [2.33, 2.33, 45.22], [-4.22, 7.21, 45.22], [-6.39, 8.52, 44.96], [1.02, 4.5, 44.96], [0.78, 6.78, 44.26], [-8.67, 8.76, 44.26], [-1.58, 6.61, 44.24], [-8.5, 11.12, 44.24], [-4.79, 9.08, 43.97], [0.46, 2.9, 43.97], [-2.75, 9.52, 43.77], [0.01, 0.86, 43.77], [-5.51, 10.53, 43.22], [-0.99, 3.61, 43.22], [-6.85, 13.3, 43.11], [-3.78, 4.96, 43.1], [1.79, 2.93, 42.57], [-4.83, 7.75, 42.56], [-7.56, 14.76, 42.38], [-5.24, 5.66, 42.37], [0.61, 5.85, 42.19], [-7.72, 8.92, 42.2], [-1.76, 5.6, 41.99], [-7.49, 11.3, 41.98], [-9.8, 11.57, 41.41], [-2.06, 7.91, 41.42], [-3.37, 10.07, 41.04], [-0.53, 1.46, 41.05], [-4.16, 6.2, 40.68], [-8.09, 13.67, 40.69], [1.46, 5.78, 40.62], [-7.67, 8.08, 40.62], [-3.91, 8.12, 40.44], [1.42, 2.0, 40.44], [-2.09, 3.89, 40.38], [-5.78, 11.65, 40.37], [0.93, 3.83, 40.02], [-5.72, 8.62, 40.01], [-7.87, 9.94, 39.65], [-0.39, 5.99, 39.64], [-4.49, 4.5, 39.07], [-10.18, 10.22, 39.08], [-3.06, 8.05, 38.87], [-9.95, 12.59, 38.86], [-6.32, 10.56, 38.68], [-1.01, 4.43, 38.69], [-4.24, 10.96, 38.49], [-1.42, 2.34, 38.49], [-7.01, 12.01, 37.92], [-2.47, 5.11, 37.93], [3.1, 3.35, 37.87], [-5.24, 6.44, 37.86], [0.33, 4.39, 37.29], [-6.29, 9.21, 37.29], [2.41, 4.8, 37.1], [-6.7, 7.12, 37.1], [-0.85, 7.31, 36.92], [-9.18, 10.38, 36.92], [-3.22, 7.06, 36.71], [-8.95, 12.76, 36.7], [0.16, 1.61, 36.14], [-3.52, 9.37, 36.14], [-4.83, 11.53, 35.77], [-1.99, 2.92, 35.77], [-5.62, 7.67, 35.41], [1.87, 3.71, 35.41], [0.0, 7.25, 35.34], [-9.13, 9.55, 35.35], [-5.37, 9.58, 35.16], [-0.04, 3.46, 35.16], [-3.55, 5.35, 35.1], [-7.24, 13.11, 35.09], [-0.53, 5.29, 34.74], [-7.19, 10.08, 34.74], [-9.33, 11.4, 34.37], [-1.85, 7.45, 34.36], [-5.95, 5.96, 33.79], [-0.22, 0.25, 33.8], [-4.52, 9.51, 33.59], [0.01, 2.63, 33.58], [-7.78, 12.02, 33.41], [-2.47, 5.89, 33.41], [-5.7, 12.43, 33.21], [-2.88, 3.8, 33.22], [-8.46, 13.48, 32.66], [-3.93, 6.57, 32.67], [1.58, 4.83, 32.56], [-6.72, 7.96, 32.55], [-1.16, 5.83, 31.99], [-7.72, 10.7, 31.99], [0.84, 6.28, 31.82], [-8.17, 8.7, 31.82], [-2.32, 8.7, 31.69], [-10.58, 11.86, 31.69], [-4.67, 8.56, 31.48], [0.98, 2.79, 31.47], [-1.34, 3.0, 30.81], [-4.89, 10.88, 30.81], [-6.15, 13.06, 30.58], [-3.53, 4.26, 30.59], [-7.07, 9.23, 30.03], [0.31, 5.18, 30.03], [-1.57, 8.44, 30.05], [-10.33, 11.11, 30.05], [-6.66, 11.1, 29.82], [-1.56, 4.77, 29.82], [-5.32, 6.81, 29.99], [2.73, 3.43, 29.99], [-2.19, 6.61, 29.41], [-8.49, 11.73, 29.41], [0.79, 1.57, 29.18], [-3.46, 8.74, 29.18], [-3.6, 11.08, 28.68], [-1.55, 1.71, 28.67], [-5.86, 11.14, 28.24], [-1.61, 3.97, 28.24], [-8.93, 13.76, 28.47], [-4.22, 7.04, 28.47], [-7.04, 14.02, 28.35], [-4.48, 5.15, 28.36], [1.86, 3.63, 27.38], [-5.52, 7.67, 27.38]], "largest_force_eV_per_A": 0.051}, "notes_on_the_results": {"warnings": ["CaNb₂O₆'s bare levels, and so the dipole, are those of its partly filled plane, and may be far from a real surface's. So may the line-up, where the crystals hardly bond."]}, "run_times": ["structure search with the learned potential PET-MAD and D3 (252 atoms): 572 s on 16 vCPUs (AMD EPYC).", "r²SCAN+rVV10 potentials and edges of a bulk crystal in our DFT code, 2 runs (6 to 36 atoms): 4 to 12 s each on 16 vCPUs (AMD EPYC).", "HSE06 band edges of a bulk crystal in our DFT code (6 atoms): 6 s on 16 vCPUs (AMD EPYC).", "HSE06 band edges of a bulk crystal in our DFT code (36 atoms): 21 s on 60 vCPUs (AMD EPYC).", "r²SCAN+rVV10 relaxation of a slab in our DFT code, 3 runs (108 to 252 atoms): 113 to 1,648 s each on 16 vCPUs (Intel Xeon).", "r²SCAN+rVV10 single point of a slab in our DFT code, 3 runs (108 to 252 atoms): 46 to 438 s each on 16 vCPUs (AMD EPYC, Intel Xeon)."]}